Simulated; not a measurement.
{"title": "The binding of N–O pairs in NiSi", "host": {"structure": "MnP type", "space_group": "Pnma (62)", "sites_in_the_supercell": 96, "its_shortest_side_Å": 11.1}, "method": "Plane-wave PAW DFT in VASP 6.6.1, at 0 K and with no zero-point energy, in one periodic supercell of the ideal crystal. The learned potential PET-MAD proposed starts, and r²SCAN relaxed them. PBEsol and RPBE are single points on those structures, scaled to each one's own volume, and might themselves prefer others. All three share r²SCAN's corrections for a denser k-mesh and for elastic images. Relaxations were at a fixed lattice, at 420 eV on a 3×3×3 Γ-centred mesh. The pairs' began shaken, and any symmetry that they nearly ended with was then made exact. The guests' values are from final single points at 500 eV, on a 4×4×4 shifted mesh, with Gaussian smearing of 0.2 eV extrapolated to none. The denser mesh is 6×6×6 shifted, with r²SCAN's density held, so VASP warns of its stress and forces, which aren't used. The ratios of the host's axes are r²SCAN's in our DFT code, another code. The potential relaxed 25 placings of the pair, and r²SCAN 5 of those: the nearest few, and the potential's lowest. So a lower form, or a bound one further apart, can have been missed. Of the forms that the potential's lowest led to, 1 lay over 0.12 eV above r²SCAN's lowest at the relaxations' settings, and went no further. Sites are compared without the correction for images, in the limit where the host is rich in Si, and another composition can favour another site. No run with a guest had spin.", "definitions": "A binding energy is the total energy of the two lone guests' cells, less that of the pair's cell and the perfect one, so it's positive where they attract. It's corrected for each cell's elastic energy with its periodic images, by point dipoles in an anisotropic continuum, from r²SCAN's stresses and stiffness in all three methods. Each guest is on the site that r²SCAN found lowest for it alone, of those listed as tried, and may shift in a pair. Only the lowest place of each sort is given, and another, such as a second kind of void, can lie within 0.03 eV. The host lacks only the atoms that the guests replace. No further vacancy, antisite or third guest takes part, and nothing precipitates, though any of those may lie far lower. Spins are collinear, with no spin–orbit coupling. A relaxation volume is that by which the free crystal would swell, and a moment is that in the atom's own sphere. A guest's neighbours are the host's atoms up to 0.35 Å beyond its nearest. A lone guest's offset of under 0.1 Å from its site may only be left from a shaken start.", "lab_check": "Pairs in compounds haven't been checked against measurements.", "known_errors": "The cell's size is probably the largest error. Going from 108 to 256 atoms moved r²SCAN's binding energy of the closest pair by 0.004 eV (2%) for Al–Al in Cu and 0.005 (10%) for Cu–Cu in Al, but by 0.08 (48%) for Ti–O in Al, whose greatest fell by 0.06 (60%). So one of under about 0.1 eV may be the cell's, even where the methods agree. Relaxing at the coarser settings can leave 0.02 eV, which is 20% of a weak binding of 0.1 eV. In five cases, denser meshes moved r²SCAN's by up to 0.024 eV (at most 14% of a case's largest), and the other two methods', with the shared correction, by up to 0.04 (at most 42%). In two, a higher cutoff with harder datasets moved them by up to 0.008 eV (5%). Those tests moved a lone guest's relaxation volume by up to 1.3 Å³ (20%). A harder search with the same potential, from another seed, found no lower pair in 6 of 6 cases. All these tests were in Al or Cu, but for one of the self-consistent mesh in Mo. Halving the smearing moves a binding energy by 0.005 eV on average (5% of a weak one), and by up to 0.025. No second code has repeated these values.", "host's_volume_per_atom_Å³": {"r²SCAN": 11.9, "PBEsol": 11.84, "RPBE": 12.47}, "lone_guests_in_r²SCAN": {"N": {"site": "off-centre in a vacancy of Ni", "other_sites_tried_eV_above_it": {"off-centre in a vacancy of Si": 1.86, "between the sites": 0.76}, "neighbours_Å": "1 Si at 1.80, 2 Si at 1.82, 1 Ni at 1.93", "off_its_site_Å": 1.03, "Bader_charge": -2.19, "relaxation_volume_Å³": 3.0, "principal_elastic_dipoles_eV": [-0.8, -0.2, 9.9]}, "O": {"site": "off-centre in a vacancy of Ni", "other_sites_tried_eV_above_it": {"off-centre in a vacancy of Si": 1.65, "between the sites": 0.95}, "neighbours_Å": "1 Si at 1.74, 2 Si at 1.80", "off_its_site_Å": 1.14, "Bader_charge": -1.73, "relaxation_volume_Å³": 2.4, "principal_elastic_dipoles_eV": [-4.1, 2.2, 7.2]}}, "pairs": [{"distance_Å": 2.45, "binding_energy_eV": {"r²SCAN": 1.788, "PBEsol": 1.618, "RPBE": 1.59}, "of_which_the_corrections_eV": {"for_images": 0.032, "to_the_densest_mesh": -0.011}, "r²SCAN": {"their_sites'_distance_Å": 2.65, "shared_neighbours": 1, "change_in_relaxation_volume_Å³": -3.2, "host's_largest_move_Å": 1.14, "N": {"neighbours_Å": "3 Si at 1.83, 1 Si at 1.91", "off_its_site_Å": 1.0, "Bader_charge": -2.38}, "O": {"neighbours_Å": "1 Si at 1.76, 2 Si at 1.81", "off_its_site_Å": 1.41, "Bader_charge": -1.7}}}, {"distance_Å": 2.67, "binding_energy_eV": {"r²SCAN": 0.692, "PBEsol": 0.575, "RPBE": 0.595}, "of_which_the_corrections_eV": {"for_images": 0.033, "to_the_densest_mesh": -0.01}, "r²SCAN": {"their_sites'_distance_Å": 3.85, "shared_neighbours": 1, "change_in_relaxation_volume_Å³": -0.2, "host's_largest_move_Å": 0.46, "N": {"neighbours_Å": "1 Si at 1.78, 1 Si at 1.80, 1 Si at 1.81, 1 Ni at 1.95", "off_its_site_Å": 1.04, "Bader_charge": -2.2}, "O": {"neighbours_Å": "1 Si at 1.70, 1 Si at 1.75, 1 Si at 1.84", "off_its_site_Å": 1.29, "Bader_charge": -1.73}}}, {"distance_Å": 3.24, "binding_energy_eV": {"r²SCAN": -0.44, "PBEsol": -0.399, "RPBE": -0.373}, "of_which_the_corrections_eV": {"for_images": 0.078, "to_the_densest_mesh": -0.004}, "r²SCAN": {"their_sites'_distance_Å": 3.34, "shared_neighbours": 1, "change_in_relaxation_volume_Å³": 0.6, "host's_largest_move_Å": 0.53, "N": {"neighbours_Å": "1 Si at 1.80, 1 Si at 1.82, 1 Si at 1.87, 1 Ni at 1.95", "off_its_site_Å": 1.04, "Bader_charge": -2.17}, "O": {"neighbours_Å": "1 Si at 1.74, 1 Si at 1.80, 1 Si at 1.86", "off_its_site_Å": 1.12, "Bader_charge": -1.72}}}, {"distance_Å": 4.03, "binding_energy_eV": {"r²SCAN": -0.136, "PBEsol": -0.102, "RPBE": -0.084}, "of_which_the_corrections_eV": {"for_images": 0.023, "to_the_densest_mesh": -0.01}, "r²SCAN": {"their_sites'_distance_Å": 2.69, "shared_neighbours": 0, "change_in_relaxation_volume_Å³": -0.7, "host's_largest_move_Å": 0.33, "N": {"neighbours_Å": "1 Si at 1.80, 1 Si at 1.81, 1 Si at 1.84, 1 Ni at 1.93", "off_its_site_Å": 1.02, "Bader_charge": -2.18}, "O": {"neighbours_Å": "1 Si at 1.73, 1 Si at 1.79, 1 Si at 1.80", "off_its_site_Å": 1.16, "Bader_charge": -1.73}}}], "greatest_binding_energy_of_these_eV": {"r²SCAN": 1.788, "PBEsol": 1.618, "RPBE": 1.59}, "the_methods'_agreement": {"the_closest_form": "attracts in r²SCAN, PBEsol and RPBE", "each_method's_lowest_form": "attracts in r²SCAN, PBEsol and RPBE", "methods_that_prefer_another_form_than_r²SCAN's_by_over_0.02_eV": "none"}, "pairing_constant": {"about": "The number of pairs over the product of the lone guests' numbers, all three counted per host atom, in a dilute solution at equilibrium. It's summed over the listed forms that bind, each by its number of orientations, and has no vibrational or magnetic entropy, so it's good only to an order of magnitude at best. It's less sure where a lone guest rattles on its site, as F does in Cu, whose 24 orientations could as well count as one. The guests may not move fast enough to reach it.", "log10_at_100_°C": {"r²SCAN": 24.4, "PBEsol": 22.2, "RPBE": 21.8}, "log10_at_400_°C": {"r²SCAN": 13.7, "PBEsol": 12.4, "RPBE": 12.2}}, "atoms_near_r²SCAN's_lowest_pair_Å": "N 0.00 0.00 0.00; O -1.88 0.00 -1.57; Si -0.15 0.00 -1.82; Si -2.93 1.48 -1.47; Si -2.93 -1.48 -1.47; Si -0.51 1.67 0.56; Si -0.51 -1.67 0.56; Si 1.42 0.00 1.28; Ni -2.17 1.76 -3.73; Ni -2.17 -1.76 -3.73; Ni -4.65 0.00 -0.84; Si 2.19 1.70 -1.46; Si 2.19 -1.70 -1.46; Ni 3.13 0.00 -0.21; Ni 0.43 1.66 2.63; Ni 0.43 -1.66 2.63; Si -3.67 0.00 -4.24; Ni 0.49 1.77 -2.97; Ni 0.49 -1.77 -2.97; Si -3.60 0.00 1.25", "doubts": ["Each guest replaces an atom of its own. The two weren't tried in place of a single atom, which may be lower.", "Some of these results are doubtful; see the notes after them."], "notes_on_the_results": {"doubts": ["Alone, N and O are each in effect an interstitial bound to a vacancy, so part of a binding may be to the vacancy.", "r²SCAN's binding energy is still -0.14 eV in the farthest form, so further shells, and the guests' periodic images, may matter too."]}, "run_times": ["a reference's energy against its size, by r²SCAN in VASP, 3 runs (4 to 8 atoms): 200 to 847 s each on 32 vCPUs (AMD EPYC).", "a reference's energy against its size, by PBEsol in VASP (8 atoms): 581 s on 32 vCPUs (AMD EPYC).", "a reference's energy against its size, by RPBE in VASP (8 atoms): 678 s on 32 vCPUs (AMD EPYC).", "a relaxation by r²SCAN at the quick settings, in VASP, 30 runs (96 to 97 atoms): 1,809 to 19,510 s each on 32 vCPUs (AMD EPYC, Intel Xeon).", "the strained host, for its stiffness, by r²SCAN in VASP, 6 runs (8 atoms): 1,081 to 1,292 s each on 32 vCPUs (AMD EPYC).", "tests of the perfect cell for a distortion and a moment, by r²SCAN in VASP (96 atoms): 10,578 s on 32 vCPUs (AMD EPYC).", "a single point by r²SCAN at the final settings, and on a denser mesh with its density held, in VASP, 13 runs (96 to 97 atoms): 3,361 to 16,614 s each on 32 vCPUs (AMD EPYC, Intel Xeon).", "a search with the learned potential PET-MAD, 13 runs: 50 to 209 s each on 8 vCPUs (AMD EPYC, Intel Xeon).", "a single point by PBEsol at the final settings, in VASP, 7 runs (96 atoms): 637 to 3,908 s each on 32 vCPUs (AMD EPYC, Intel Xeon).", "a single point by RPBE at the final settings, in VASP, 7 runs (96 atoms): 925 to 3,071 s each on 32 vCPUs (AMD EPYC, Intel Xeon)."]}